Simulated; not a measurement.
{"formula": "Sr8Si11", "space_group": "Imm2", "property": "plasma frequency and Fermi velocity", "method": {"name": "r²SCAN", "program": "The DFT code and BoltzTraP2 26.3.1", "known_error": "In our tests on 28 metals, its plasma frequencies missed the measured ones by 13% in the median and were mostly too high, most of all in the magnets Fe and FeSn, at 1.7 and 2.6 times the measured."}, "notes": ["BoltzTraP2 interpolated the bands from 4245 irreducible k-points. The sums over the Fermi surface are at 300 K, without spin–orbit coupling. The plasma frequency is Drude's, unscreened. All electrons are taken to have one mean free path λ, which isn't calculated. Correlations that make electrons heavier are left out."], "structure": {"cell": {"a": 4.712, "b": 8.139, "c": 25.536}, "sites": [["Sr", "2a", 0, 0, 0], ["Sr", "2a", 0, 0, 0.2683], ["Sr", "2b", 0, 0.5, -0.0006], ["Sr", "2b", 0, 0.5, 0.2703], ["Sr", "4d", 0, 0.2471, 0.1396], ["Sr", "4d", 0, 0.249, 0.8677], ["Si", "2a", 0, 0, 0.4002], ["Si", "2a", 0, 0, 0.5879], ["Si", "2a", 0, 0, 0.6826], ["Si", "2b", 0, 0.5, 0.4049], ["Si", "2b", 0, 0.5, 0.6824], ["Si", "4d", 0, 0.244, 0.4551], ["Si", "4d", 0, 0.2505, 0.7368], ["Si", "4d", 0, 0.2608, 0.5484]], "relaxed_in": "r²SCAN", "starting_structure": "a guess, made by putting other elements into another crystal's structure, and relaxing or resizing it with learned potentials"}, "values": {"plasma_frequency_eV": 1.85, "rms_fermi_velocity_1e5_m_per_s": 2.6, "resistivity_times_mean_free_path_1e-16_ohm_m2": 41.8, "lowest_plasma_frequency_eV": 1.05, "highest_plasma_frequency_eV": 2.22, "resistivity_times_mean_free_path_along_best_axis_1e-16_ohm_m2": 31.6, "resistivity_times_mean_free_path_along_worst_axis_1e-16_ohm_m2": 116}, "ground_state": {"method": "r²SCAN", "program": "dft", "energy_above_hull_meV_per_atom": 27, "magnetic_order": "none"}, "notes_on_the_results": {"notes": ["The plasma frequency is 2.22 eV along b, 2.06 along a and 1.05 along c, with a root mean square of 1.85. On their own k-mesh, these sums have 0.50 states per eV and atom at the Fermi level.", "The resistivity times λ is 31.6 × 10⁻¹⁶ Ω m² along b, 31.7 along a and 116 along c, with a harmonic mean of 41.8."]}, "run_times": {"this_property": ["r²SCAN single point with band energies, 13 runs (19 atoms, 96 k-points): from 17 s (bands at 40 k-points) to 2.8 min (bands at 1,415 k-points) on 16 vCPUs (AMD EPYC), summing to 19 min.", "BoltzTraP2, band interpolation and Boltzmann transport, 5 runs (19 atoms, 7 bands): from 2 s (40 irreducible k-points) to 12 s (1,547 irreducible k-points) on 4 vCPUs (AMD EPYC), summing to 23 s.", "BoltzTraP2, band interpolation and Boltzmann transport (19 atoms, 7 bands, 4,245 irreducible k-points): 69 s on 32 vCPUs (AMD EPYC).", "Together these used 5.6 vCPU-hours."]}}